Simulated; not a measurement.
{"material": "amorphous As₂₂Si₁₉S₅₉", "family": "chalcogenide glasses", "design": {"Ge": 0, "As": 22, "Sb": 0, "Si": 19, "Ga": 0, "chalcogens": {"S": 100}}, "nominal_atomic_percent": {"As": 22, "Si": 19, "S": 59.0}, "method": "One small cell of this glass, which a learned potential quenched from the melt. r²SCAN-D3 in the DFT code relaxed the atoms without spin, in a cell whose volume the potential had set, and HSE06 was run on the result. A gap lies between a cell's highest filled and lowest empty levels at Γ. The gap without tail states leaves about four orbitals per hundred atoms out of each band. The formation energy is from the elements' crystals, with no correction. The quench is many orders of magnitude faster than any real melt's, and the glass has no hydrogen or pores, so a deposited film may be denser or lighter. This composition may crystallise or unmix when it is really melted. In tests r²SCAN-D3 lowered the potential's resting cells by 20 to 75 meV/atom, so the potential's structures are approximate.", "check_against_measurements": "None of these values has been checked against measurements.", "atoms_in_the_cell": {"As": 18, "S": 49, "Si": 16}, "shows_crystalline_order": false, "formation_energy_ev_per_atom": -0.421, "r2scan_gap_ev": 2.073, "r2scan_gap_without_tail_states_ev": 2.676, "hse06_gap_ev": 2.63, "hse06_gap_without_tail_states_ev": 3.284, "relaxation": {"converged": true, "steps": 19, "energy_change_ev": -0.944, "largest_force_left_ev_per_angstrom": 0.056}, "structure_from_the_learned_potential": {"cubic_cell_side_angstrom": 13.601, "positions_angstrom": {"As": [[12.136, 0.992, 13.159], [7.291, 1.487, 3.511], [10.209, 2.651, 13.433], [6.447, 11.977, 1.608], [4.416, 3.186, 12.771], [4.42, 1.61, 1.14], [0.52, 0.143, 10.016], [7.409, 0.414, 12.73], [3.582, 8.163, 9.385], [1.741, 5.374, 3.6], [11.714, 0.342, 10.778], [9.87, 11.658, 3.97], [10.01, 3.292, 5.171], [11.247, 12.254, 7.479], [5.155, 13.198, 13.425], [8.719, 12.133, 7.695], [1.705, 0.718, 12.22], [8.412, 0.365, 9.401]], "S": [[3.341, 1.928, 11.222], [2.652, 4.498, 13.311], [8.391, 12.74, 0.74], [10.159, 3.713, 11.412], [11.547, 4.688, 4.243], [0.007, 7.216, 8.401], [9.06, 2.845, 3.169], [8.164, 9.064, 10.348], [10.031, 7.117, 12.777], [3.187, 1.944, 4.486], [10.764, 10.082, 2.585], [0.901, 10.488, 3.48], [10.486, 6.667, 9.377], [8.425, 10.105, 4.808], [11.221, 11.831, 11.356], [1.643, 12.736, 6.124], [11.664, 11.588, 5.37], [2.492, 5.087, 6.932], [3.904, 4.896, 3.056], [9.074, 7.032, 3.047], [12.686, 8.921, 11.354], [3.143, 1.735, 7.893], [11.374, 4.376, 0.746], [13.057, 5.693, 11.6], [6.383, 2.55, 1.679], [6.453, 1.287, 8.626], [4.986, 7.002, 0.475], [5.017, 12.996, 6.088], [0.204, 0.378, 3.253], [7.519, 12.592, 10.971], [6.545, 9.888, 0.692], [4.794, 8.797, 11.202], [0.1, 2.461, 6.028], [3.379, 12.489, 3.019], [11.7, 10.161, 8.256], [4.26, 9.082, 3.32], [0.225, 2.377, 12.704], [8.846, 5.089, 5.967], [11.062, 7.915, 5.496], [1.585, 6.828, 1.84], [0.742, 3.563, 2.666], [7.276, 6.031, 11.004], [5.484, 7.441, 8.356], [2.751, 6.258, 10.29], [2.968, 9.994, 0.49], [8.464, 0.027, 6.023], [0.576, 3.741, 9.136], [0.863, 11.518, 10.034], [6.358, 2.541, 5.32]], "Si": [[12.42, 7.157, 10.182], [6.549, 0.833, 6.556], [3.357, 5.829, 1.227], [11.142, 5.296, 12.468], [1.442, 5.645, 8.727], [10.138, 6.18, 4.688], [1.089, 2.111, 4.152], [1.621, 3.168, 7.374], [6.408, 7.832, 10.229], [12.51, 10.656, 10.144], [9.852, 8.779, 3.973], [2.829, 10.485, 2.57], [3.233, 0.568, 6.122], [1.503, 12.461, 4.004], [4.698, 8.974, 1.236], [9.057, 7.212, 10.883]]}}, "structure_relaxed_by_dft": {"cubic_cell_side_angstrom": 13.601, "positions_angstrom": {"As": [[11.8, 0.999, 0.086], [7.303, 1.672, 3.382], [9.969, 2.778, 13.53], [6.578, 11.765, 1.541], [4.319, 2.822, 12.751], [4.486, 1.395, 1.189], [0.051, 0.29, 10.51], [7.339, 0.326, 12.656], [3.458, 8.106, 9.326], [1.658, 5.315, 3.68], [11.359, 13.568, 11.445], [10.223, 12.231, 4.001], [9.571, 3.815, 5.24], [11.167, 12.47, 7.824], [5.19, 13.012, 13.447], [8.679, 12.431, 7.694], [1.29, 0.574, 12.689], [8.442, 0.586, 9.493]], "S": [[2.92, 1.618, 11.484], [2.722, 4.253, 13.491], [8.438, 12.571, 0.536], [10.055, 3.548, 11.37], [11.337, 5.019, 4.427], [0.092, 6.876, 8.148], [9.141, 2.978, 3.133], [8.113, 9.058, 10.059], [9.837, 7.042, 12.404], [3.236, 1.777, 4.588], [11.26, 10.667, 2.688], [1.136, 10.269, 3.581], [10.576, 6.73, 9.007], [8.567, 10.74, 4.474], [11.472, 11.419, 12.124], [2.016, 12.41, 6.163], [11.761, 11.953, 5.712], [2.517, 4.717, 6.855], [3.866, 4.924, 3.278], [9.363, 7.641, 2.705], [13.001, 8.735, 11.129], [3.103, 1.441, 8.066], [11.213, 4.546, 0.656], [12.945, 5.58, 11.435], [6.35, 2.652, 1.601], [6.795, 1.908, 8.541], [5.039, 6.754, 0.51], [5.362, 13.148, 6.215], [0.356, 0.113, 3.297], [7.288, 12.72, 10.744], [6.644, 9.676, 0.526], [4.837, 8.568, 11.054], [0.11, 2.091, 6.171], [3.586, 12.308, 2.998], [11.159, 10.358, 8.684], [4.541, 8.929, 3.36], [13.506, 2.323, 13.09], [8.341, 5.714, 5.435], [10.916, 8.336, 5.47], [1.513, 6.572, 1.766], [0.723, 3.353, 2.851], [7.33, 5.923, 10.155], [5.284, 7.754, 7.981], [2.904, 6.017, 10.123], [3.1, 9.777, 0.576], [8.661, 0.404, 6.075], [0.643, 3.519, 9.234], [0.543, 11.786, 9.893], [6.441, 2.809, 5.226]], "Si": [[12.49, 7.041, 9.936], [6.723, 1.181, 6.559], [3.396, 5.66, 1.338], [11.003, 5.238, 12.263], [1.525, 5.372, 8.651], [10.004, 6.67, 4.516], [1.122, 1.865, 4.292], [1.622, 2.867, 7.467], [6.392, 7.821, 9.801], [12.406, 10.64, 10.382], [10.033, 9.334, 3.792], [3.051, 10.271, 2.64], [3.413, 0.419, 6.238], [1.735, 12.264, 4.054], [4.871, 8.749, 1.251], [9.04, 7.171, 10.44]]}}, "run_times": ["a learned potential's quench at 0.5 K/ps in LAMMPS, 4 melts to a run, 4 runs (400 atoms): 4,292 to 5,902 s each on 4 vCPUs (AMD EPYC, Intel Xeon).", "a learned potential's quench of 6 small cells in LAMMPS (80 atoms): 232 s on 4 vCPUs (AMD EPYC).", "r²SCAN-D3 relaxation, 6 runs (80 to 83 atoms): 85 to 315 s each on 16 vCPUs (AMD EPYC, Intel Xeon).", "r²SCAN-D3 single point, 6 runs (80 to 83 atoms): 12 to 29 s each on 16 vCPUs (Intel Xeon).", "HSE06 single point, 6 runs (80 to 83 atoms): 17 to 36 s each on 16 vCPUs (AMD EPYC, Intel Xeon)."]}